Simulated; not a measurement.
{"formula": "Na3Ga(SO4)3", "space_group": "R-3", "property": "Bader charges", "method": {"name": "r²SCAN, with Bader's analysis of the density", "program": "our DFT code", "known_error": "In our tests on over 100 crystals, our DFT code's and VASP's mean charges of an element differed by 0.01 e in the median, and by about 0.3 e at most, in perchlorates, where our DFT code's match a calculation with all the electrons."}, "notes": ["A Bader charge is not an oxidation state: in a salt it's usually smaller, and in an alloy it also counts how the atoms share the space.", "Our own script averages the atoms' charges, and gives any maximum of the density on a bond between two like atoms of a non-metal or metalloid to those atoms.", "The remaining notes are on the crystal's structure and ground state.", "The gap in r²SCAN is typically 20 to 30% too narrow, by our tests."], "structure": {"cell": {"a": 13.329, "c": 9.012}, "sites": [["Na", "18f", 0.0262, 0.4414, 0.3235], ["Ga", "3a", 0, 0, 0], ["Ga", "3b", 0, 0, 0.5], ["S", "18f", 0.0216, 0.1839, 0.2416], ["O", "18f", 0.019, 0.8856, 0.6166], ["O", "18f", 0.0301, 0.7416, 0.7584], ["O", "18f", 0.0359, 0.8986, 0.8846], ["O", "18f", 0.0889, 0.5688, 0.8944]], "relaxed_in": "r²SCAN", "starting_structure": "a guess, made by putting other elements into another crystal's structure, and relaxing or resizing it with learned potentials"}, "values": {"mean_charges_e": {"Na": 0.91, "Ga": 2.14, "S": 4.09, "O": -1.43}, "mean_basin_volumes_Å3": {"Na": 9.0, "Ga": 6.7, "S": 3.5, "O": 15.6}}, "ground_state": {"method": "r²SCAN", "program": "our DFT code", "energy_above_hull_meV_per_atom": 0, "magnetic_order": "none"}, "run_times": {"this_property": ["Our DFT code, r²SCAN single point with Bader charges (38 atoms, 100 k-points): 50 s on 16 vCPUs (Intel Xeon)."]}}